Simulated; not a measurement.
{"formula": "Mn5NiRh4", "space_group": "P4/mmm", "property": "magnetocrystalline anisotropy and orbital moments", "method": {"name": "r²SCAN with spin–orbit coupling, in the projected form, by second variation, summed by tetrahedra", "program": "dft", "known_error": "On 20 ferromagnetic metals in our tests, given their measured structures and orders, it had the measured easy direction for 16 and the anisotropy constant within a factor of two for 10, but another order can reverse its sign. r²SCAN has no unique form for spins that can tilt. On 60 random magnets with small cells, in the DFT code but with smearing, older PAW data and coarser k-meshes, the spin–orbit part in its multicollinear form, which we trust less, differed from the projected form's by a median of 21%, and had the other sign for 6. In the projected form, second variation came within 10% of self-consistent runs for 56 of the 58 of those that had both."}, "notes": ["These values belong to the calculated collinear order, which may well not be the real one, and another order would have others.", "The anisotropy field is 2K/M, the magnetic hardness is √(K/μ₀M²), and the bound on the energy product is for a coercivity as large as that field.", "The anisotropy is for 0 K, and includes the dipolar energy. We haven't tested the orbital moments against measurements.", "An element's sites are numbered as they come in the structure.", "The remaining notes are on the crystal's structure and ground state.", "r²SCAN can give a metal moments that are too large, or that the real one lacks, and can choose the wrong order.", "r²SCAN's large moments on Mn made several metals' volumes over 5% too large in our tests."], "values": {"anisotropy_constant_MJ_per_m3": 0.18, "anisotropy_energy_meV_per_magnetic_atom": 0.026, "easy_axis": "c", "direction_is_clear_of_the_k_point_error": true, "anisotropy_field_T": 0.25, "magnetic_hardness_parameter": 0.26, "bound_on_the_energy_product_kJ_per_m3": 318, "spin_magnetisation_T": 1.85, "orbital_moments_μB": {"spins along c": {"Mn1": 0.022, "Mn2": 0.021, "Mn3": 0.016, "Ni": 0.052, "Rh1": -0.009, "Rh2": 0.002}, "spins along a": {"Mn1": 0.023, "Mn2": 0.021, "Mn3": 0.016, "Ni": 0.048, "Rh1": -0.007, "Rh2": 0.002}}}, "structure": {"cell": {"a": 3.01, "c": 15.001}, "sites": [["Mn", "1a", 0, 0, 0], ["Mn", "2g", 0, 0, 0.2023], ["Mn", "2g", 0, 0, 0.4045], ["Ni", "1d", 0.5, 0.5, 0.5], ["Rh", "2h", 0.5, 0.5, 0.101], ["Rh", "2h", 0.5, 0.5, 0.3035]], "relaxed_in": "r²SCAN", "starting_structure": "a guess, made by putting other elements into another crystal's structure, and relaxing or resizing it with learned potentials"}, "ground_state": {"method": "r²SCAN", "program": "dft", "energy_above_hull_meV_per_atom": 8, "magnetic_order": "ferromagnetic"}, "notes_on_the_results": {"notes": ["Spin–orbit coupling is added to the collinear state by second variation. In r²SCAN the spin moments within atomic spheres are Mn1 3.69, Mn2 3.69, Mn3 3.79, Ni 1.00, Rh1 0.45, Rh2 0.52 μB. The magnetic atoms are taken to be those of Mn1, Mn2, Mn3 and Ni.", "The easy axis is c. Spins at right angles to it, along a, cost 0.0260 meV per magnetic atom more, so K = 0.184 MJ/m³, to within about 0.044 from the k-points and how they are summed.", "In meV per magnetic atom, the energy along a less that along c is made of +0.0222 from spin–orbit coupling in second variation with smearing, +0.0046 from removing the smearing and −0.0008 from the dipolar fields between the atoms (without a sample's shape). Half the change in each element's spin–orbit energy is Mn −0.0030, Ni −0.0064, Rh +0.0304. That splits what two elements cause together equally between them, and would add up to the first part if second order were exact.", "Orbital moments are means over a site's atoms, projected on orthogonalised (Löwdin) atomic orbitals, in second variation, and positive where parallel to the atom's spin.", "The dipolar part is summed over the spin density of the run without spin–orbit coupling. It leaves out each atom's field on itself, taking an atom to be all the points that lie nearest to it.", "In its projected form, r²SCAN sees the spin density only along the direction that is being tested, so a tilt of the spins away from that direction has no exchange field.", "The finest k-mesh has 7,776 points. The directions' energies are summed on it by tetrahedra, which have no smearing but converge more slowly with the k-mesh. The density, the spin and orbital moments and the elements' shares have a Gaussian smearing of 0.1 eV. The PAW data and the cutoff, of 528 eV, are the defaults of the DFT code."]}, "run_times": {"this_property": ["r²SCAN single point (10 atoms, 288 k-points, spin-polarised): 20 s on 4 vCPUs (Intel Xeon).", "NumPy and SciPy, dipolar sum over the spin density: 4 s on 4 vCPUs (Intel Xeon).", "r²SCAN single point with force-theorem magnetic anisotropy, continued from the converged state, 2 runs (10 atoms, 288 k-points, spin-polarised): 3.0 min (2,304-point k-mesh for the non-self-consistent bands) and 7.2 min (7,776-point k-mesh for the non-self-consistent bands) on 4 vCPUs (Intel Xeon).", "Together these used 42 vCPU-minutes."]}}